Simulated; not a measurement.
{"material": "Pmc2₁ AlGaN₂(100) [wurtzite (11-20)] on Pmc2₁ AlInN₂(010) [wurtzite (10-10)]", "family": "junctions of semiconductors and insulators", "design": {"substrate": "AlInN2", "film": "AlGaN2", "fit": 1}, "method": "One abrupt interface between two stoichiometric slabs in vacuum, at 0 K, with the film strained to the substrate. Indices are on the axes of each space group's standard setting. Each crystal was relaxed beforehand in r²SCAN+rVV10 in VASP. The learned potential PET-MAD ranked its faces and endings, and with D3 chose the arrangement, and but for magnetic metals and some other magnets set the film's thinning and inner displacements and each slab's far face, which DFT holds as they are. r²SCAN+rVV10 in our DFT code (PAW, 480 eV, dipole correction) relaxed up to 6 Å on each side of the interface, and the same atoms of each slab alone, for up to three pairs of endings. The values are those of the pair with the highest work of separation less the cost of its two cuts, which is the potential's less what the bare slabs gain in DFT. Band edges are those of the unstrained bulk crystals in HSE06, plus any spin–orbit shift from r²SCAN in VASP, lined up by the atoms' potentials in each slab's middle, and followed to the interface along any field there.", "check_against_measurements": {"summary": "The valence offsets were compared with published measurements on 103 pairs, whatever face was measured, and the conduction offsets on 40, many of them derived from measured gaps. They were 0.91 and 0.93 eV off (root mean square). Half of the valence offsets were within 0.38 eV, but 19 missed by over 1 eV, and the worst by 3.9 eV. Sorted afterwards, those with a face that is said to be made neutral by a partly filled plane, or with a warning of a field, did no better than predicting no change, and those with a gap of over 6 eV were about 1.2 eV off. The work and the dipole are unchecked. About a fifth of the library was added after this comparison: most of its magnets, ordered alloys and semimetals, every crystal of over 24 atoms, and those with Pr, Nd or a noble gas.", "properties": {"valence offset": {"bar": "missed, with a mean error in a change of 0.92 eV, against a bar of 0.35 and 1.76 for predicting no change", "least_change_taken_as_resolved": "0.95 eV"}, "conduction offset": {"bar": "missed, with a mean error in a change of 0.70 eV, against a bar of 0.35 and 1.42 for predicting no change", "least_change_taken_as_resolved": "0.95 eV"}}}, "warnings": ["Under this face, AlInN₂'s ordered cell has planes with unlike shares of In and Al, where a random alloy's are alike. So its bare levels and the values belong to this ordering and ending, and needn't be the alloy's.", "Under this face, AlGaN₂'s ordered cell has planes with unlike shares of Ga and Al, where a random alloy's are alike. So its bare levels and the values belong to this ordering and ending, and needn't be the alloy's.", "AlInN₂ is a small ordered cell, which stands for a crystal whose mixed atoms are usually disordered. Its gap and band edges may differ from a random one's by a few tenths of an eV.", "AlGaN₂ is a small ordered cell, which stands for a crystal whose mixed atoms are usually disordered. Its gap and band edges may differ from a random one's by a few tenths of an eV.", "Nothing tests how far the two crystals would react in time, or whether this interface could be grown. Other faces, endings or oxygen contents can give very different values."], "substrate": {"formula": "AlInN2", "space_group": "Pmc2_1", "lattice_lengths_A": [3.288, 5.762, 5.368], "face": "(010)", "cells_in_the_ending": 1, "outer_planes_before_relaxing": "InN, AlN at 1.0 Å, AlN at 2.7 Å", "on_the_relaxed_bare_face": "each element's outermost atom lies at a depth of 0.0 Å for N, 0.1 Å for In and 0.8 Å for Al", "hse06_gap_eV": 2.51, "r2scan_rvv10_gap_without_spin_orbit_coupling_eV": 1.75, "spin_orbit_coupling_included": true, "bare_ionisation_energy_eV": 6.04, "bare_electron_affinity_eV": 3.53}, "film": {"formula": "AlGaN2", "space_group": "Pmc2_1", "lattice_lengths_A": [3.141, 5.435, 5.088], "face": "(100)", "cells_in_the_ending": 1, "outer_planes_before_relaxing": "Al₂N₂, Ga₂N₂ at 1.6 Å", "on_the_relaxed_bare_face": "each element's outermost atom lies at a depth of 0.0 Å for N, 0.2 Å for Al and 1.6 Å for Ga", "note": "The lattice lengths are the unstrained crystal's, and the bare levels the strained film's.", "hse06_gap_eV": 4.39, "r2scan_rvv10_gap_without_spin_orbit_coupling_eV": 3.55, "spin_orbit_coupling_included": true, "bare_ionisation_energy_eV": 6.59, "bare_electron_affinity_eV": 2.21}, "fit": "2 cells of AlGaN₂(100) on 3 of AlInN₂(010), with [010] along [001], in 53.0 Å² and 192 atoms; the film is strained by −1.2% and −3.1% in the plane and +1.5% along its normal", "values": {"valence_offset_eV": -0.59, "conduction_offset_eV": 1.28, "work_of_separation_J_per_m2": 1.9, "shortest_distance_across_A": 1.6, "interface_dipole_eV": -0.04, "alignment": "straddling (type I), with the lower conduction edge in AlInN₂ and the higher valence edge in AlInN₂"}, "standard_errors": {}, "definitions": {"valence_offset_eV": "The film's valence edge less the substrate's.", "conduction_offset_eV": "The film's conduction edge less the substrate's.", "work_of_separation_J_per_m2": "The energy to part the interface into two relaxed slabs, with the film still strained.", "shortest_distance_across_A": "The shortest distance between an atom of the substrate and one of the film.", "interface_dipole_eV": "How far joining raises the film's levels against the substrate's, from where a common vacuum level puts them."}, "search": ["the learned potential PET-MAD, with D3's dispersion, relaxed 32 placings of 2 pairs of endings, and has a work of separation of 1.97 J/m² for this one", "AlInN₂ ends, before relaxing and in one cell of its face, in InN, AlN at 1.0 Å, AlN at 2.7 Å", "AlGaN₂ ends, before relaxing and in one cell of its face, in Al₂N₂, Ga₂N₂ at 1.6 Å", "AlInN₂'s indices are on its ordered cell's axes, and its (010) is the (10-10) face of its parent wurtzite", "AlGaN₂'s indices are on its ordered cell's axes, and its (100) is the (11-20) face of its parent wurtzite"], "other_endings": ["in the same DFT with AlGaN₂ ending in Ga₂N₂, Al₂N₂ at 1.6 Å, which ranks 0.17 J/m² behind: valence offset −0.46 eV, conduction offset +1.42 eV, dipole +0.37 eV and work of separation 1.73 J/m², with a bare ionisation energy of 6.87 eV for AlGaN₂ and Ga–N nearest across (its joined cell's furthest atom, of Ga, moved 0.45 Å)"], "bonding": "shortest distance across 1.60 Å (N–N, the film's atom first); contacts within 1.17 times their covalent radii and 0.7 Å of both atoms' shortest: N–N 1.9 per nm² at 1.60 Å, Al–N 3.8 per nm² at 1.89–1.92 Å, N–In 3.8 per nm² at 2.19–2.23 Å, Al–In 1.9 per nm² at 2.45 Å", "structure": {"cell_A": [[0.0, 5.368, 0.0], [-9.864, 0.0, 0.0], [0.0, 0.0, 53.76]], "symbols": "In N Al N N Al N In In N Al N N Al N In In N Al N N Al N In In N Al N N Al N In In N Al N N Al N In In N Al N N Al N In In N Al N N Al N In In N Al N N Al N In In N Al N N Al N In In N Al N N Al N In In N Al N N Al N In In N Al N N Al N In Ga Ga N N Al Al N N Ga Ga N N Al Al N N Ga Ga N N Al Al N N Ga Ga N N Al Al N N Ga Ga N N Al Al N N Ga Ga N N Al Al N N Ga Ga N N Al Al N N Ga Ga N N Al Al N N Ga Ga N N Al Al N N Ga Ga N N Al Al N N Ga Ga N N Al Al N N Ga Ga N N Al Al N N", "substrate_atoms": 96, "positions_from_the_learned_potential_A": [[-6.58, 5.17, 6.9], [-6.58, 3.13, 6.74], [-4.93, 2.66, 7.52], [-4.93, 0.78, 7.76], [-4.93, 3.48, 9.29], [-4.93, 5.35, 9.5], [-6.58, 0.51, 10.32], [-6.58, 2.69, 10.38], [-6.58, 5.36, 12.41], [-6.58, 3.18, 12.49], [-4.93, 2.67, 13.36], [-4.93, 0.8, 13.51], [-4.93, 3.48, 15.05], [-4.93, 5.36, 15.21], [-6.58, 0.5, 16.07], [-6.58, 2.68, 16.15], [-6.58, 5.36, 18.18], [-6.58, 3.18, 18.26], [-4.93, 2.67, 19.12], [-4.93, 0.8, 19.27], [-4.93, 3.48, 20.82], [-4.93, 5.36, 20.97], [-6.58, 0.5, 21.83], [-6.58, 2.68, 21.91], [-6.54, 0.02, 23.98], [-6.54, 3.19, 24.02], [-4.94, 2.69, 24.96], [-4.92, 0.8, 25.21], [-4.94, 3.51, 26.74], [-4.9, 0.04, 27.01], [-6.73, 0.6, 27.66], [-6.71, 2.74, 27.68], [-3.29, 5.17, 6.9], [-3.29, 3.13, 6.74], [-1.64, 2.66, 7.52], [-1.65, 0.78, 7.76], [-1.65, 3.48, 9.29], [-1.64, 5.35, 9.5], [-3.29, 0.51, 10.32], [-3.29, 2.69, 10.38], [-3.29, 5.36, 12.41], [-3.29, 3.18, 12.49], [-1.64, 2.67, 13.36], [-1.64, 0.8, 13.51], [-1.64, 3.48, 15.05], [-1.64, 5.36, 15.21], [-3.29, 0.5, 16.07], [-3.29, 2.68, 16.15], [-3.29, 5.36, 18.18], [-3.29, 3.18, 18.26], [-1.64, 2.67, 19.12], [-1.64, 0.8, 19.27], [-1.64, 3.48, 20.82], [-1.64, 5.36, 20.97], [-3.29, 0.5, 21.83], [-3.29, 2.68, 21.91], [-3.34, 0.01, 23.95], [-3.33, 3.19, 24.02], [-1.65, 2.67, 24.76], [-1.62, 0.8, 24.96], [-1.64, 3.49, 26.41], [-1.62, 5.33, 26.61], [-3.05, 0.53, 27.67], [-3.17, 2.66, 27.58], [-0.0, 5.17, 6.9], [-0.0, 3.13, 6.74], [-8.22, 2.66, 7.52], [-8.22, 0.78, 7.76], [-8.22, 3.48, 9.29], [-8.22, 5.35, 9.5], [-0.0, 0.51, 10.32], [-0.0, 2.69, 10.38], [0.0, 5.36, 12.41], [0.0, 3.18, 12.49], [-8.22, 2.67, 13.36], [-8.22, 0.8, 13.51], [-8.22, 3.48, 15.05], [-8.22, 5.36, 15.21], [0.0, 0.5, 16.07], [0.0, 2.68, 16.15], [0.0, 5.36, 18.18], [0.0, 3.18, 18.26], [-8.22, 2.67, 19.12], [-8.22, 0.8, 19.27], [-8.22, 3.48, 20.82], [-8.22, 5.36, 20.97], [0.0, 0.5, 21.83], [0.0, 2.68, 21.91], [-9.85, 5.35, 23.88], [-9.86, 3.19, 23.96], [-8.21, 2.68, 24.79], [-8.25, 0.81, 25.02], [-8.22, 3.51, 26.43], [-8.22, 5.35, 26.71], [-0.02, 0.39, 27.68], [-0.03, 2.6, 27.45], [-4.42, 1.11, 46.83], [-1.95, 2.6, 46.83], [-2.61, 0.89, 47.02], [-0.15, 2.82, 47.02], [-2.06, 0.05, 45.46], [-4.53, 3.66, 45.46], [-0.21, 0.04, 45.43], [-2.67, 3.66, 45.43], [-4.53, 0.95, 43.81], [-2.07, 2.75, 43.81], [-2.6, 0.9, 43.84], [-0.13, 2.81, 43.84], [-2.06, 0.06, 42.24], [-4.53, 3.64, 42.24], [-0.2, 0.04, 42.24], [-2.67, 3.67, 42.24], [-4.54, 0.95, 40.65], [-2.07, 2.76, 40.65], [-2.6, 0.91, 40.65], [-0.14, 2.8, 40.65], [-2.06, 0.07, 39.06], [-4.53, 3.64, 39.06], [-0.19, 0.04, 39.06], [-2.66, 3.67, 39.06], [-4.54, 0.95, 37.46], [-2.07, 2.76, 37.46], [-2.6, 0.91, 37.46], [-0.14, 2.8, 37.46], [-2.06, 0.07, 35.87], [-4.53, 3.64, 35.87], [-0.19, 0.04, 35.87], [-2.66, 3.67, 35.87], [-4.52, 0.94, 34.3], [-2.06, 2.75, 34.28], [-2.58, 0.9, 34.25], [-0.13, 2.8, 34.27], [-2.03, 0.05, 32.65], [-4.52, 3.64, 32.8], [-0.17, 0.07, 32.59], [-2.66, 3.65, 32.67], [-4.49, 0.94, 31.19], [-2.03, 2.72, 31.08], [-2.55, 0.87, 31.04], [-0.12, 2.84, 31.1], [-2.33, 0.02, 29.36], [-4.46, 3.77, 30.0], [-0.35, 0.06, 29.18], [-2.74, 3.56, 29.52], [-9.35, 1.11, 46.83], [-6.88, 2.6, 46.83], [-7.55, 0.89, 47.02], [-5.08, 2.82, 47.02], [-7.0, 0.05, 45.46], [-9.46, 3.66, 45.46], [-5.14, 0.04, 45.43], [-7.6, 3.66, 45.43], [-9.46, 0.95, 43.81], [-7.0, 2.75, 43.81], [-7.53, 0.9, 43.84], [-5.07, 2.81, 43.84], [-7.0, 0.06, 42.24], [-9.46, 3.64, 42.24], [-5.13, 0.04, 42.24], [-7.6, 3.67, 42.24], [-9.47, 0.95, 40.65], [-7.0, 2.76, 40.65], [-7.53, 0.91, 40.65], [-5.07, 2.8, 40.65], [-6.99, 0.07, 39.06], [-9.46, 3.64, 39.06], [-5.13, 0.04, 39.06], [-7.59, 3.67, 39.06], [-9.47, 0.95, 37.46], [-7.0, 2.76, 37.46], [-7.53, 0.91, 37.46], [-5.07, 2.8, 37.46], [-6.99, 0.07, 35.87], [-9.46, 3.64, 35.87], [-5.13, 0.04, 35.87], [-7.59, 3.67, 35.87], [-9.47, 0.95, 34.26], [-7.0, 2.75, 34.29], [-7.54, 0.9, 34.26], [-5.07, 2.77, 34.33], [-7.01, 0.06, 32.66], [-9.45, 3.66, 32.71], [-5.14, 0.02, 32.74], [-7.6, 3.66, 32.7], [-9.47, 0.99, 30.94], [-7.02, 2.74, 31.13], [-7.54, 0.89, 31.0], [-5.11, 2.72, 31.27], [-6.79, 0.06, 29.46], [-9.36, 3.76, 29.62], [-5.0, 0.02, 29.65], [-7.5, 3.69, 29.52]], "relaxed_positions_A": [[-6.58, 5.17, 6.9], [-6.58, 3.13, 6.74], [-4.93, 2.66, 7.52], [-4.93, 0.78, 7.76], [-4.93, 3.48, 9.29], [-4.93, 5.35, 9.5], [-6.58, 0.51, 10.32], [-6.58, 2.69, 10.38], [-6.58, 5.36, 12.41], [-6.58, 3.18, 12.49], [-4.93, 2.67, 13.36], [-4.93, 0.8, 13.51], [-4.93, 3.48, 15.05], [-4.93, 5.36, 15.21], [-6.58, 0.5, 16.07], [-6.58, 2.68, 16.15], [-6.58, 5.36, 18.18], [-6.58, 3.18, 18.26], [-4.93, 2.67, 19.12], [-4.93, 0.8, 19.27], [-4.93, 3.48, 20.82], [-4.93, 5.36, 20.97], [-6.58, 0.5, 21.83], [-6.58, 2.68, 21.91], [-6.55, 0.02, 24.0], [-6.53, 3.19, 24.02], [-4.94, 2.69, 24.98], [-4.92, 0.8, 25.21], [-4.94, 3.52, 26.77], [-4.9, 0.06, 27.01], [-6.73, 0.61, 27.68], [-6.75, 2.76, 27.7], [-3.29, 5.17, 6.9], [-3.29, 3.13, 6.74], [-1.64, 2.66, 7.52], [-1.65, 0.78, 7.76], [-1.65, 3.48, 9.29], [-1.64, 5.35, 9.5], [-3.29, 0.51, 10.32], [-3.29, 2.69, 10.38], [-3.29, 5.36, 12.41], [-3.29, 3.18, 12.49], [-1.64, 2.67, 13.36], [-1.64, 0.8, 13.51], [-1.64, 3.48, 15.05], [-1.64, 5.36, 15.21], [-3.29, 0.5, 16.07], [-3.29, 2.68, 16.15], [-3.29, 5.36, 18.18], [-3.29, 3.18, 18.26], [-1.64, 2.67, 19.12], [-1.64, 0.8, 19.27], [-1.64, 3.48, 20.82], [-1.64, 5.36, 20.97], [-3.29, 0.5, 21.83], [-3.29, 2.68, 21.91], [-3.33, 0.01, 23.97], [-3.34, 3.19, 24.02], [-1.65, 2.67, 24.77], [-1.62, 0.81, 24.97], [-1.65, 3.5, 26.4], [-1.61, 5.33, 26.63], [-3.06, 0.54, 27.69], [-3.14, 2.68, 27.62], [-0.0, 5.17, 6.9], [-0.0, 3.13, 6.74], [-8.22, 2.66, 7.52], [-8.22, 0.78, 7.76], [-8.22, 3.48, 9.29], [-8.22, 5.35, 9.5], [-0.0, 0.51, 10.32], [-0.0, 2.69, 10.38], [0.0, 5.36, 12.41], [0.0, 3.18, 12.49], [-8.22, 2.67, 13.36], [-8.22, 0.8, 13.51], [-8.22, 3.48, 15.05], [-8.22, 5.36, 15.21], [0.0, 0.5, 16.07], [0.0, 2.68, 16.15], [0.0, 5.36, 18.18], [0.0, 3.18, 18.26], [-8.22, 2.67, 19.12], [-8.22, 0.8, 19.27], [-8.22, 3.48, 20.82], [-8.22, 5.36, 20.97], [0.0, 0.5, 21.83], [0.0, 2.68, 21.91], [-9.84, 5.35, 23.9], [-9.86, 3.19, 23.96], [-8.21, 2.68, 24.81], [-8.25, 0.82, 25.04], [-8.22, 3.52, 26.42], [-8.24, 5.35, 26.73], [-0.03, 0.39, 27.7], [-0.04, 2.61, 27.51], [-4.4, 1.17, 46.89], [-1.94, 2.67, 46.89], [-2.6, 0.95, 47.07], [-0.14, 2.89, 47.08], [-2.05, 0.11, 45.51], [-4.52, 3.72, 45.52], [-0.19, 0.11, 45.49], [-2.66, 3.73, 45.49], [-4.52, 1.02, 43.87], [-2.05, 2.82, 43.87], [-2.59, 0.96, 43.9], [-0.12, 2.87, 43.9], [-2.05, 0.13, 42.3], [-4.52, 3.71, 42.3], [-0.19, 0.1, 42.3], [-2.66, 3.73, 42.3], [-4.52, 1.01, 40.71], [-2.06, 2.82, 40.71], [-2.59, 0.97, 40.71], [-0.12, 2.87, 40.71], [-2.05, 0.13, 39.12], [-4.52, 3.71, 39.12], [-0.18, 0.1, 39.12], [-2.65, 3.73, 39.11], [-4.52, 1.01, 37.52], [-2.06, 2.82, 37.52], [-2.59, 0.97, 37.52], [-0.12, 2.87, 37.52], [-2.05, 0.13, 35.93], [-4.52, 3.71, 35.93], [-0.18, 0.1, 35.93], [-2.65, 3.73, 35.93], [-4.5, 1.0, 34.35], [-2.04, 2.82, 34.33], [-2.57, 0.96, 34.31], [-0.12, 2.87, 34.34], [-2.02, 0.1, 32.7], [-4.51, 3.7, 32.84], [-0.16, 0.13, 32.64], [-2.65, 3.71, 32.72], [-4.47, 1.0, 31.24], [-2.02, 2.77, 31.11], [-2.54, 0.92, 31.1], [-0.11, 2.91, 31.18], [-2.32, 0.06, 29.39], [-4.5, 3.82, 30.0], [-0.35, 0.09, 29.24], [-2.77, 3.6, 29.57], [-9.34, 1.17, 46.89], [-6.87, 2.67, 46.89], [-7.53, 0.95, 47.07], [-5.07, 2.89, 47.08], [-6.98, 0.11, 45.51], [-9.45, 3.72, 45.52], [-5.13, 0.11, 45.49], [-7.59, 3.73, 45.49], [-9.45, 1.02, 43.87], [-6.99, 2.82, 43.87], [-7.52, 0.96, 43.9], [-5.05, 2.87, 43.9], [-6.98, 0.13, 42.3], [-9.45, 3.71, 42.3], [-5.12, 0.1, 42.3], [-7.59, 3.73, 42.3], [-9.45, 1.01, 40.71], [-6.99, 2.82, 40.71], [-7.52, 0.97, 40.71], [-5.06, 2.87, 40.71], [-6.98, 0.13, 39.12], [-9.45, 3.71, 39.12], [-5.11, 0.1, 39.12], [-7.58, 3.73, 39.11], [-9.45, 1.01, 37.52], [-6.99, 2.82, 37.52], [-7.52, 0.97, 37.52], [-5.06, 2.87, 37.52], [-6.98, 0.13, 35.93], [-9.45, 3.71, 35.93], [-5.11, 0.1, 35.93], [-7.58, 3.73, 35.93], [-9.45, 1.01, 34.3], [-6.99, 2.82, 34.34], [-7.52, 0.97, 34.32], [-5.06, 2.84, 34.38], [-7.01, 0.12, 32.7], [-9.45, 3.73, 32.76], [-5.13, 0.08, 32.8], [-7.59, 3.72, 32.76], [-9.48, 1.04, 30.95], [-7.02, 2.8, 31.17], [-7.55, 0.95, 31.05], [-5.1, 2.78, 31.33], [-6.8, 0.11, 29.5], [-9.38, 3.75, 29.62], [-5.01, 0.09, 29.72], [-7.48, 3.74, 29.57]], "largest_force_eV_per_A": 0.059}, "run_times": ["structure search with the learned potential PET-MAD and D3 (192 atoms): 300 s on 16 vCPUs (Intel Xeon).", "r²SCAN+rVV10 potentials and edges of a bulk crystal in our DFT code, 2 runs (8 atoms): 5 s each on 16 vCPUs (AMD EPYC).", "HSE06 band edges of a bulk crystal in our DFT code, 2 runs (8 atoms): 7 to 9 s each on 16 vCPUs (AMD EPYC).", "r²SCAN+rVV10 relaxation of a slab in our DFT code, 5 runs (96 to 192 atoms): 54 to 825 s each on 16 vCPUs (AMD EPYC).", "r²SCAN+rVV10 single point of a slab in our DFT code, 5 runs (96 to 192 atoms): 20 to 110 s each on 16 vCPUs (AMD EPYC, Intel Xeon)."]}